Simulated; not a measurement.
{"formula": "Ba2GdBiO6", "space_group": "C2/m", "property": "magnetic ground state among collinear orders", "method": {"name": "r²SCAN", "program": "dft", "known_error": "On compounds whose moments are Gd's in our tests, it told rightly whether a magnet has a net moment or is an antiferromagnet in 74 of 88, and gave a net moment to 14 of the 68 antiferromagnets. Its competing phases and elements may have used any of our builds. Put on one zero, their energies agreed within 0.13 meV per atom in nine of ten, but about one magnetic run in fifty ended in another state."}, "notes": ["The moments are spins alone, and a site's is that within a sphere whose radius is about 0.4 of its atom's shortest bond.", "The values with spin–orbit coupling rest on a further run, with no atom moved and the spins started along c. All the others leave it out.", "The gap in r²SCAN is typically 20 to 30% too narrow, by our tests."], "caution": "Some of these results are doubtful; see the notes after them.", "structure": {"cell": {"a": 10.566, "b": 6.105, "c": 6.147, "beta": 125.36}, "sites": [["Ba", "4i", 0.249, 0, 0.7449], ["Gd", "2a", 0, 0, 0], ["Bi", "2d", 0, 0.5, 0.5], ["O", "4i", 0.2597, 0, 0.1996], ["O", "8j", 0.0322, 0.2578, 0.2926]], "relaxed_in": "r²SCAN", "starting_structure": "a guess, made by putting other elements into another crystal's structure, and relaxing or resizing it with learned potentials"}, "values": {"magnetic_order": "antiferromagnetic", "kind_of_order_is_decided_in_this_method": false, "net_moment_μB_per_formula_unit": 0.0, "site_moments_μB": {"Gd": [6.83, -6.83]}, "with_spin_orbit": {"sizes_of_spin_moments_μB": {"Gd": 6.8}}, "without_it_on_the_same_k_points": {"sizes_of_spin_moments_μB": {"Gd": 6.83}}, "list_of_orders": [{"order": "the ground state's order (spins opposed in 3/5 of the Gd–Gd pairs at 6.11 Å and none at 6.15 Å)", "energy_meV_per_magnetic_atom": -0.4}, {"order": "spins opposed in 4/5 of the Gd–Gd pairs at 6.11 Å and none at 6.15 Å", "energy_meV_per_magnetic_atom": -0.3}, {"order": "spins opposed in 3/5 of the Gd–Gd pairs at 6.11 Å and all at 6.15 Å", "energy_meV_per_magnetic_atom": -0.3}, {"order": "spins opposed in 2/5 of the Gd–Gd pairs at 6.11 Å and all at 6.15 Å", "energy_meV_per_magnetic_atom": -0.3}, {"order": "parallel spins", "energy_meV_per_magnetic_atom": 0}]}, "ground_state": {"method": "r²SCAN", "program": "dft", "energy_above_hull_meV_per_atom": 0}, "notes_on_the_results": {"notes": ["By their coarse meshes of k-points, the list's energies can be several meV off.", "The lowest orders that were compared lie within 1 meV per magnetic atom of each other, so in this method the crystal would order only below about 10 K, if at all, unless other pairs of spins couple more strongly.", "The magnetic order is undecided, since the lowest states are too close to rank with confidence. One of them has a net moment of 7.0 μB per formula unit, and the values are for another. Spins are opposed in 3/5 of the Gd–Gd pairs at 6.11 Å and in none at 6.15 Å. The spins form alternating (110) layers, 5.0 Å apart. With its spins parallel, the net moment is 7.00 μB per formula unit, which counts the spin outside the spheres too.", "This is the lowest state found from six collinear starts. The list's distances and energies, per Gd, are from rougher runs with fewer k-points, on the structure relaxed from parallel spins. With the full k-points, and relaxed only where that promised a gain, this state lies 0.3 meV per Gd below parallel spins. Relaxing this order promised next to no gain, so its structure is the one to which the parallel start relaxed. The gap depends on the order: in r²SCAN and on the same k-points, another state, with a net moment of 7.0 μB per formula unit, has a gap that is 0.24 eV narrower."]}}